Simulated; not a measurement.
{"material": "Fddd Ag₂SeO₄(011) on P4/nmm PrOI(001)", "family": "junctions of semiconductors and insulators", "design": {"substrate": "PrOI", "film": "Ag2SeO4", "fit": 1}, "method": "One abrupt interface between two stoichiometric slabs in vacuum, at 0 K, with the film strained to the substrate. Indices are on the axes of each space group's standard setting. Each crystal was relaxed beforehand in r²SCAN+rVV10 in VASP. The learned potential PET-MAD ranked its faces and endings, and with D3 chose the arrangement, and but for magnetic metals and some other magnets set the film's thinning and inner displacements and each slab's far face, which DFT holds as they are. r²SCAN+rVV10 in our DFT code (PAW, 480 eV, dipole correction) relaxed up to 6 Å on each side of the interface, and the same atoms of each slab alone, for up to three pairs of endings. The values are those of the pair with the highest work of separation less the cost of its two cuts, which is the potential's less what the bare slabs gain in DFT. Band edges are those of the unstrained bulk crystals in HSE06, plus any spin–orbit shift from r²SCAN in VASP, lined up by the atoms' potentials in each slab's middle, and followed to the interface along any field there.", "check_against_measurements": {"summary": "The valence offsets were compared with published measurements on 103 pairs, whatever face was measured, and the conduction offsets on 40, many of them derived from measured gaps. They were 0.91 and 0.93 eV off (root mean square). Half of the valence offsets were within 0.38 eV, but 19 missed by over 1 eV, and the worst by 3.9 eV. Sorted afterwards, those with a face that is said to be made neutral by a partly filled plane, or with a warning of a field, did no better than predicting no change, and those with a gap of over 6 eV were about 1.2 eV off. The work and the dipole are unchecked. About a fifth of the library was added after this comparison: most of its magnets, ordered alloys and semimetals, every crystal of over 24 atoms, and those with Pr, Nd or a noble gas.", "properties": {"valence offset": {"bar": "missed, with a mean error in a change of 0.92 eV, against a bar of 0.35 and 1.76 for predicting no change", "least_change_taken_as_resolved": "0.95 eV"}, "conduction offset": {"bar": "missed, with a mean error in a change of 0.70 eV, against a bar of 0.35 and 1.42 for predicting no change", "least_change_taken_as_resolved": "0.95 eV"}}}, "known_limit": "Our DFT code often warns that a k-mesh, which is shifted off Γ, lacks the crystal's symmetry. For 107 bulk crystals with that warning, the HSE06 gaps were within 0.1 eV of VASP's. Its effect on the slabs is untested.", "warnings": ["The 4f electrons of Pr are held in the core, as for a trivalent atom, by pslibrary's PAW files with an added f projector that was set by agreement with VASP.", "In real PrOI, 4f levels can lie inside this gap, which may then be narrower by over 1 eV, with a higher valence edge, and neither code has them.", "Nothing tests how far the two crystals would react in time, or whether this interface could be grown. Other faces, endings or oxygen contents can give very different values."], "substrate": {"formula": "PrOI", "space_group": "P4/nmm", "lattice_lengths_A": [4.105, 4.105, 9.232], "face": "(001)", "cells_in_the_ending": 1, "outer_planes_before_relaxing": "I, Pr at 1.9 Å", "on_the_relaxed_bare_face": "each element's outermost atom lies at a depth of 0.0 Å for I, 1.9 Å for Pr and 3.1 Å for O", "hse06_gap_eV": 4.32, "r2scan_rvv10_gap_without_spin_orbit_coupling_eV": 4.03, "spin_orbit_coupling_included": true, "bare_ionisation_energy_eV": 6.76, "bare_electron_affinity_eV": 2.44}, "film": {"formula": "Ag2SeO4", "space_group": "Fddd", "lattice_lengths_A": [5.957, 10.39, 12.924], "face": "(011)", "cells_in_the_ending": 1, "outer_planes_before_relaxing": "Ag₂O₂, Se₂O₂ at 1.4 Å, O₂ at 1.7 Å, Ag₂O₂ at 2.9 Å", "on_the_relaxed_bare_face": "each element's outermost atom lies at a depth of 0.0 Å for O, 0.5 Å for Ag and 1.2 Å for Se", "note": "The lattice lengths are the unstrained crystal's, and the bare levels the strained film's.", "hse06_gap_eV": 2.03, "r2scan_rvv10_gap_without_spin_orbit_coupling_eV": 0.72, "spin_orbit_coupling_included": true, "bare_ionisation_energy_eV": 7.11, "bare_electron_affinity_eV": 5.08}, "fit": "2 cells of Ag₂SeO₄(011) on 6 of PrOI(001), with [01-1] along [100], in 101.1 Å² and 240 atoms; the film is strained by +3.4% and −1.0% in the plane and −2.2% along its normal", "values": {"valence_offset_eV": 0.24, "conduction_offset_eV": -2.05, "work_of_separation_J_per_m2": 0.37, "shortest_distance_across_A": 3.03, "interface_dipole_eV": 0.59, "alignment": "straddling (type I), with the lower conduction edge in Ag₂SeO₄ and the higher valence edge in Ag₂SeO₄"}, "standard_errors": {}, "definitions": {"valence_offset_eV": "The film's valence edge less the substrate's.", "conduction_offset_eV": "The film's conduction edge less the substrate's.", "work_of_separation_J_per_m2": "The energy to part the interface into two relaxed slabs, with the film still strained.", "shortest_distance_across_A": "The shortest distance between an atom of the substrate and one of the film.", "interface_dipole_eV": "How far joining raises the film's levels against the substrate's, from where a common vacuum level puts them."}, "search": ["the learned potential PET-MAD, with D3's dispersion, relaxed 32 placings, and has a work of separation of 0.39 J/m² for this one", "PrOI ends, before relaxing and in one cell of its face, in I, Pr at 1.9 Å", "Ag₂SeO₄ ends, before relaxing and in one cell of its face, in Ag₂O₂, Se₂O₂ at 1.4 Å, O₂ at 1.7 Å, Ag₂O₂ at 2.9 Å", "the potential has no spin, and was given La in place of Pr"], "other_endings": [], "bonding": "shortest distance across 3.03 Å (Ag–I, the film's atom first); contacts within 1.17 times their covalent radii and 0.7 Å of both atoms' shortest: Ag–I 4.0 per nm² at 3.03–3.13 Å", "structure": {"cell_A": [[8.209, 0.0, 0.0], [0.0, 12.314, 0.0], [0.0, 0.0, 53.76]], "symbols": "I Pr O O Pr I I Pr O O Pr I I Pr O O Pr I I Pr O O Pr I I Pr O O Pr I I Pr O O Pr I I Pr O O Pr I I Pr O O Pr I I Pr O O Pr I I Pr O O Pr I I Pr O O Pr I I Pr O O Pr I Ag Ag O O O O Se Se O O O O Ag Ag Ag Ag O O O O Se Se O O O O Ag Ag Ag Ag O O O O Se Se O O O O Ag Ag Ag Ag O O O O Se Se O O O O Ag Ag Ag Ag O O O O Se Se O O O O Ag Ag Ag Ag O O O O Se Se O O O O Ag Ag Ag Ag O O O O Se Se O O O O Ag Ag Ag Ag O O O O Se Se O O O O Ag Ag Ag Ag O O O O Se Se O O O O Ag Ag Ag Ag O O O O Se Se O O O O Ag Ag Ag Ag O O O O Se Se O O O O Ag Ag Ag Ag O O O O Se Se O O O O Ag Ag", "substrate_atoms": 72, "positions_from_the_learned_potential_A": [[2.05, 12.31, 6.8], [0.0, 2.05, 8.74], [0.0, 12.31, 9.94], [2.06, 2.05, 9.94], [2.05, 0.0, 11.16], [0.0, 2.05, 13.04], [2.05, 0.0, 16.16], [0.0, 2.05, 18.04], [0.0, 12.3, 19.26], [2.06, 2.04, 19.24], [2.04, 0.01, 20.47], [0.01, 2.12, 22.27], [2.05, 4.1, 6.8], [0.0, 6.15, 8.74], [0.0, 4.1, 9.94], [2.06, 6.15, 9.94], [2.05, 4.1, 11.16], [0.0, 6.16, 13.04], [2.05, 4.1, 16.16], [0.0, 6.16, 18.04], [0.0, 4.11, 19.22], [2.05, 6.17, 19.24], [2.06, 4.11, 20.44], [0.01, 6.1, 22.32], [2.05, 8.21, 6.8], [0.0, 10.26, 8.74], [0.0, 8.21, 9.94], [2.06, 10.26, 9.94], [2.05, 8.21, 11.16], [0.0, 10.26, 13.04], [2.05, 8.21, 16.16], [0.0, 10.26, 18.04], [0.0, 8.22, 19.28], [2.05, 10.26, 19.27], [2.05, 8.2, 20.47], [8.18, 10.27, 22.42], [6.16, 12.31, 6.8], [4.11, 2.05, 8.74], [4.11, 12.31, 9.94], [6.16, 2.05, 9.94], [6.16, 0.0, 11.16], [4.1, 2.05, 13.04], [6.16, 0.0, 16.16], [4.1, 2.05, 18.04], [4.11, 12.31, 19.28], [6.16, 2.04, 19.24], [6.16, 0.01, 20.47], [4.11, 2.11, 22.32], [6.16, 4.1, 6.8], [4.11, 6.15, 8.74], [4.11, 4.1, 9.94], [6.16, 6.15, 9.94], [6.16, 4.1, 11.16], [4.1, 6.16, 13.04], [6.16, 4.1, 16.16], [4.1, 6.16, 18.04], [4.11, 4.1, 19.21], [6.16, 6.17, 19.24], [6.16, 4.1, 20.44], [4.12, 6.09, 22.27], [6.16, 8.21, 6.8], [4.11, 10.26, 8.74], [4.11, 8.21, 9.94], [6.16, 10.26, 9.94], [6.16, 8.21, 11.16], [4.1, 10.26, 13.04], [6.16, 8.21, 16.16], [4.1, 10.26, 18.04], [4.11, 8.22, 19.26], [6.16, 10.26, 19.27], [6.15, 8.2, 20.47], [4.08, 10.25, 22.42], [2.21, 7.98, 46.45], [6.31, 6.35, 46.45], [1.47, 3.83, 46.96], [5.56, 4.35, 46.96], [7.02, 8.42, 45.97], [2.92, 5.92, 45.97], [1.61, 4.9, 45.73], [5.71, 9.43, 45.72], [0.28, 5.87, 45.57], [4.39, 8.45, 45.57], [5.88, 4.1, 44.28], [1.78, 4.07, 44.29], [4.52, 6.27, 44.24], [0.41, 8.08, 44.27], [7.74, 4.9, 43.15], [3.62, 3.3, 43.13], [6.47, 6.99, 43.07], [2.32, 7.35, 43.06], [3.82, 5.49, 41.88], [7.9, 8.92, 41.9], [6.56, 7.94, 41.71], [2.45, 6.4, 41.7], [5.19, 8.85, 41.53], [1.12, 5.42, 41.52], [2.56, 7.35, 40.33], [6.66, 7.01, 40.34], [1.32, 9.46, 40.31], [5.44, 4.85, 40.33], [4.47, 7.96, 39.14], [0.35, 6.41, 39.13], [3.23, 3.92, 39.12], [7.34, 4.25, 39.12], [0.6, 8.57, 37.93], [4.68, 5.84, 37.94], [3.34, 4.86, 37.76], [7.44, 3.32, 37.74], [1.97, 5.77, 37.57], [6.1, 8.5, 37.56], [7.54, 4.27, 36.37], [3.44, 3.94, 36.38], [6.31, 6.38, 36.36], [2.22, 7.93, 36.37], [1.25, 4.89, 35.18], [5.34, 3.34, 35.17], [0.01, 7.0, 35.16], [4.12, 7.33, 35.16], [5.59, 5.49, 33.97], [1.45, 8.92, 33.98], [0.12, 7.94, 33.8], [4.21, 6.4, 33.78], [6.95, 8.85, 33.61], [2.88, 5.42, 33.6], [4.32, 7.35, 32.41], [0.21, 7.01, 32.42], [3.09, 9.46, 32.4], [7.2, 4.85, 32.41], [6.23, 7.96, 31.22], [2.12, 6.41, 31.21], [5.0, 3.92, 31.21], [0.9, 4.25, 31.2], [2.36, 8.57, 30.01], [6.44, 5.84, 30.02], [5.11, 4.86, 29.84], [0.99, 3.32, 29.82], [3.73, 5.77, 29.65], [7.87, 8.5, 29.64], [1.09, 4.27, 28.46], [5.24, 3.92, 28.48], [8.09, 6.37, 28.42], [4.07, 7.94, 28.55], [3.07, 4.88, 27.2], [7.18, 3.29, 27.18], [1.84, 7.01, 27.28], [5.83, 7.12, 27.23], [7.44, 5.44, 25.94], [3.26, 9.04, 26.24], [1.99, 8.0, 25.95], [6.05, 6.32, 25.79], [0.63, 8.93, 25.73], [4.81, 5.23, 25.53], [6.14, 7.43, 24.56], [2.29, 7.09, 24.62], [5.29, 9.44, 25.04], [1.36, 5.02, 24.85], [2.21, 1.83, 46.45], [6.31, 0.19, 46.45], [1.47, 9.98, 46.96], [5.56, 10.51, 46.96], [7.02, 2.26, 45.97], [2.92, 12.08, 45.97], [1.61, 11.05, 45.73], [5.71, 3.28, 45.72], [0.28, 12.02, 45.57], [4.39, 2.3, 45.57], [5.88, 10.26, 44.28], [1.78, 10.23, 44.29], [4.52, 0.11, 44.24], [0.41, 1.92, 44.27], [7.74, 11.06, 43.15], [3.62, 9.46, 43.13], [6.47, 0.83, 43.07], [2.32, 1.2, 43.06], [3.82, 11.65, 41.88], [7.9, 2.76, 41.9], [6.56, 1.78, 41.71], [2.45, 0.25, 41.7], [5.19, 2.69, 41.53], [1.12, 11.58, 41.52], [2.56, 1.19, 40.33], [6.66, 0.86, 40.34], [1.32, 3.3, 40.31], [5.44, 11.01, 40.33], [4.47, 1.81, 39.14], [0.35, 0.26, 39.13], [3.23, 10.08, 39.12], [7.34, 10.41, 39.12], [0.6, 2.41, 37.93], [4.68, 12.0, 37.94], [3.34, 11.02, 37.76], [7.44, 9.48, 37.74], [1.97, 11.93, 37.57], [6.1, 2.34, 37.56], [7.54, 10.42, 36.37], [3.44, 10.09, 36.38], [6.31, 0.22, 36.36], [2.22, 1.77, 36.37], [1.25, 11.04, 35.18], [5.34, 9.49, 35.17], [0.01, 0.84, 35.16], [4.12, 1.17, 35.16], [5.59, 11.65, 33.97], [1.45, 2.76, 33.98], [0.12, 1.78, 33.8], [4.21, 0.25, 33.78], [6.95, 2.69, 33.61], [2.88, 11.58, 33.6], [4.32, 1.19, 32.41], [0.21, 0.86, 32.42], [3.09, 3.3, 32.4], [7.2, 11.01, 32.41], [6.23, 1.81, 31.22], [2.12, 0.26, 31.21], [5.0, 10.08, 31.21], [0.9, 10.41, 31.2], [2.36, 2.41, 30.01], [6.44, 12.0, 30.02], [5.11, 11.02, 29.84], [0.99, 9.48, 29.82], [3.73, 11.93, 29.65], [7.87, 2.34, 29.64], [1.09, 10.44, 28.47], [5.23, 10.07, 28.49], [8.15, 0.22, 28.53], [4.0, 1.8, 28.43], [3.0, 11.24, 27.3], [7.1, 9.25, 27.28], [1.72, 1.05, 27.23], [5.94, 1.17, 27.27], [7.35, 11.45, 26.22], [3.35, 2.74, 25.96], [1.95, 1.86, 25.79], [6.08, 0.18, 25.94], [0.72, 2.96, 25.54], [4.72, 11.57, 25.73], [6.37, 1.1, 24.61], [2.04, 0.76, 24.56], [5.45, 3.17, 24.84], [1.19, 11.06, 25.04]], "relaxed_positions_A": [[2.05, 12.31, 6.8], [0.0, 2.05, 8.74], [0.0, 12.31, 9.94], [2.06, 2.05, 9.94], [2.05, 0.0, 11.16], [0.0, 2.05, 13.04], [2.05, 0.0, 16.16], [0.0, 2.05, 18.04], [-0.0, 12.3, 19.23], [2.06, 2.04, 19.21], [2.04, 0.01, 20.41], [0.01, 2.1, 22.21], [2.05, 4.1, 6.8], [0.0, 6.15, 8.74], [0.0, 4.1, 9.94], [2.06, 6.15, 9.94], [2.05, 4.1, 11.16], [0.0, 6.16, 13.04], [2.05, 4.1, 16.16], [0.0, 6.16, 18.04], [0.0, 4.11, 19.19], [2.05, 6.17, 19.21], [2.05, 4.11, 20.38], [0.01, 6.1, 22.26], [2.05, 8.21, 6.8], [0.0, 10.26, 8.74], [0.0, 8.21, 9.94], [2.06, 10.26, 9.94], [2.05, 8.21, 11.16], [0.0, 10.26, 13.04], [2.05, 8.21, 16.16], [0.0, 10.26, 18.04], [-0.0, 8.22, 19.24], [2.05, 10.26, 19.24], [2.06, 8.2, 20.41], [8.18, 10.27, 22.36], [6.16, 12.31, 6.8], [4.11, 2.05, 8.74], [4.11, 12.31, 9.94], [6.16, 2.05, 9.94], [6.16, 0.0, 11.16], [4.1, 2.05, 13.04], [6.16, 0.0, 16.16], [4.1, 2.05, 18.04], [4.1, 12.31, 19.24], [6.16, 2.04, 19.21], [6.16, 0.01, 20.41], [4.11, 2.11, 22.26], [6.16, 4.1, 6.8], [4.11, 6.15, 8.74], [4.11, 4.1, 9.94], [6.16, 6.15, 9.94], [6.16, 4.1, 11.16], [4.1, 6.16, 13.04], [6.16, 4.1, 16.16], [4.1, 6.16, 18.04], [4.11, 4.1, 19.19], [6.16, 6.17, 19.21], [6.16, 4.1, 20.38], [4.11, 6.1, 22.21], [6.16, 8.21, 6.8], [4.11, 10.26, 8.74], [4.11, 8.21, 9.94], [6.16, 10.26, 9.94], [6.16, 8.21, 11.16], [4.1, 10.26, 13.04], [6.16, 8.21, 16.16], [4.1, 10.26, 18.04], [4.1, 8.22, 19.23], [6.16, 10.26, 19.24], [6.15, 8.2, 20.41], [4.08, 10.25, 22.36], [2.2, 7.98, 46.43], [6.29, 6.35, 46.42], [1.45, 3.83, 46.94], [5.54, 4.35, 46.93], [7.0, 8.42, 45.95], [2.9, 5.92, 45.94], [1.6, 4.9, 45.7], [5.69, 9.43, 45.7], [0.26, 5.87, 45.55], [4.37, 8.45, 45.54], [5.86, 4.1, 44.26], [1.76, 4.07, 44.26], [4.5, 6.26, 44.22], [0.39, 8.08, 44.24], [7.72, 4.9, 43.12], [3.61, 3.3, 43.11], [6.45, 6.99, 43.04], [2.3, 7.35, 43.03], [3.8, 5.49, 41.86], [7.88, 8.92, 41.88], [6.55, 7.94, 41.69], [2.43, 6.4, 41.68], [5.17, 8.85, 41.51], [1.1, 5.42, 41.49], [2.54, 7.35, 40.31], [6.64, 7.01, 40.31], [1.31, 9.46, 40.29], [5.42, 4.85, 40.3], [4.45, 7.96, 39.12], [0.33, 6.41, 39.1], [3.21, 3.92, 39.1], [7.32, 4.25, 39.1], [0.58, 8.57, 37.9], [4.66, 5.84, 37.92], [3.32, 4.86, 37.73], [7.42, 3.32, 37.72], [1.95, 5.77, 37.55], [6.09, 8.5, 37.53], [7.52, 4.27, 36.35], [3.42, 3.93, 36.35], [6.29, 6.38, 36.33], [2.2, 7.93, 36.34], [1.23, 4.89, 35.16], [5.32, 3.34, 35.15], [-0.01, 7.0, 35.14], [4.1, 7.33, 35.14], [5.57, 5.49, 33.94], [1.44, 8.92, 33.96], [0.1, 7.94, 33.77], [4.2, 6.4, 33.76], [6.94, 8.85, 33.59], [2.86, 5.42, 33.57], [4.3, 7.35, 32.39], [0.2, 7.01, 32.39], [3.07, 9.46, 32.37], [7.19, 4.85, 32.38], [6.22, 7.96, 31.2], [2.1, 6.41, 31.19], [4.98, 3.92, 31.18], [0.88, 4.25, 31.18], [2.35, 8.57, 29.98], [6.42, 5.84, 30.0], [5.09, 4.86, 29.81], [0.97, 3.32, 29.8], [3.71, 5.77, 29.63], [7.85, 8.5, 29.61], [1.08, 4.27, 28.44], [5.23, 3.92, 28.45], [8.09, 6.37, 28.43], [4.07, 7.94, 28.56], [3.09, 4.89, 27.2], [7.19, 3.28, 27.17], [1.82, 7.02, 27.3], [5.83, 7.12, 27.26], [7.46, 5.45, 25.96], [3.27, 9.01, 26.26], [1.99, 8.0, 25.96], [6.06, 6.33, 25.81], [0.64, 8.93, 25.71], [4.82, 5.24, 25.54], [6.16, 7.43, 24.6], [2.28, 7.06, 24.64], [5.28, 9.44, 25.01], [1.37, 5.01, 24.86], [2.2, 1.83, 46.43], [6.29, 0.19, 46.42], [1.45, 9.98, 46.94], [5.54, 10.51, 46.93], [7.0, 2.26, 45.95], [2.9, 12.08, 45.94], [1.6, 11.05, 45.7], [5.69, 3.28, 45.7], [0.26, 12.02, 45.55], [4.37, 2.29, 45.54], [5.86, 10.26, 44.26], [1.76, 10.23, 44.26], [4.5, 0.11, 44.22], [0.39, 1.92, 44.24], [7.72, 11.06, 43.12], [3.61, 9.46, 43.11], [6.45, 0.83, 43.04], [2.3, 1.2, 43.03], [3.8, 11.65, 41.86], [7.88, 2.76, 41.88], [6.55, 1.78, 41.69], [2.43, 0.25, 41.68], [5.17, 2.69, 41.51], [1.1, 11.58, 41.49], [2.54, 1.19, 40.31], [6.64, 0.86, 40.31], [1.31, 3.3, 40.29], [5.42, 11.01, 40.3], [4.45, 1.81, 39.12], [0.33, 0.26, 39.1], [3.21, 10.08, 39.1], [7.32, 10.41, 39.1], [0.58, 2.41, 37.9], [4.66, 12.0, 37.92], [3.32, 11.02, 37.73], [7.42, 9.48, 37.72], [1.95, 11.93, 37.55], [6.09, 2.34, 37.53], [7.52, 10.42, 36.35], [3.42, 10.09, 36.35], [6.29, 0.22, 36.33], [2.2, 1.77, 36.34], [1.23, 11.04, 35.16], [5.32, 9.49, 35.15], [-0.01, 0.84, 35.14], [4.1, 1.17, 35.14], [5.57, 11.65, 33.94], [1.44, 2.76, 33.96], [0.1, 1.78, 33.77], [4.2, 0.25, 33.76], [6.94, 2.69, 33.59], [2.86, 11.58, 33.57], [4.3, 1.19, 32.39], [0.2, 0.86, 32.39], [3.07, 3.3, 32.37], [7.19, 11.01, 32.38], [6.22, 1.81, 31.2], [2.1, 0.26, 31.19], [4.98, 10.08, 31.18], [0.88, 10.41, 31.18], [2.35, 2.41, 29.98], [6.42, 12.0, 30.0], [5.09, 11.02, 29.81], [0.97, 9.48, 29.8], [3.71, 11.93, 29.63], [7.85, 2.34, 29.61], [1.07, 10.43, 28.45], [5.22, 10.07, 28.46], [8.16, 0.23, 28.54], [4.0, 1.8, 28.45], [3.0, 11.23, 27.27], [7.1, 9.26, 27.25], [1.73, 1.06, 27.26], [5.92, 1.16, 27.29], [7.36, 11.49, 26.23], [3.36, 2.74, 25.98], [1.97, 1.86, 25.82], [6.08, 0.19, 25.95], [0.73, 2.94, 25.54], [4.73, 11.57, 25.71], [6.36, 1.12, 24.63], [2.07, 0.76, 24.6], [5.46, 3.19, 24.85], [1.19, 11.06, 25.02]], "largest_force_eV_per_A": 0.023}, "run_times": ["structure search with the learned potential PET-MAD and D3 (240 atoms): 1,047 s on 16 vCPUs (AMD EPYC).", "r²SCAN+rVV10 potentials and edges of a bulk crystal in our DFT code, 2 runs (6 to 14 atoms): 7 to 8 s each on 16 vCPUs (AMD EPYC, Intel Xeon).", "HSE06 band edges of a bulk crystal in our DFT code (6 atoms): 26 s on 16 vCPUs (AMD EPYC).", "HSE06 band edges of a bulk crystal in our DFT code (14 atoms): 20 s on 16 vCPUs (AMD EPYC).", "r²SCAN+rVV10 relaxation of a slab in our DFT code, 3 runs (72 to 240 atoms): 89 to 721 s each on 16 vCPUs (AMD EPYC).", "r²SCAN+rVV10 single point of a slab in our DFT code, 3 runs (72 to 240 atoms): 43 to 1,751 s each on 16 vCPUs (AMD EPYC, Intel Xeon)."]}